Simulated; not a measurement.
{"material": "I4/mcm Zr₂Ni(110) on Pmc2₁ AlGaN₂(010) [wurtzite (10-10)]", "family": "metals on semiconductors and insulators", "design": {"substrate": "AlGaN2", "film": "Zr2Ni", "fit": 1}, "method": "One abrupt interface between two stoichiometric slabs in vacuum, at 0 K, with the film strained to the substrate. Indices are on the axes of each space group's standard setting. Each crystal was relaxed beforehand in r²SCAN+rVV10 in VASP. The learned potential PET-MAD ranked its faces and endings, and with D3 chose the arrangement, and but for magnetic metals and some other magnets set the film's thinning and inner displacements and each slab's far face, which DFT holds as they are. r²SCAN+rVV10 in our DFT code (PAW, 480 eV, dipole correction) relaxed up to 6 Å on each side of the interface, and the same atoms of each slab alone, for up to three pairs of endings. The values are those of the pair with the highest work of separation less the cost of its two cuts, which is the potential's less what the bare slabs gain in DFT. Band edges are those of the unstrained bulk crystals in HSE06, plus any spin–orbit shift from r²SCAN in VASP, lined up by the atoms' potentials in each slab's middle, and followed to the interface along any field there.", "check_against_measurements": {"summary": "The barriers were compared with published measurements on 249 pairs, whatever face was measured and with a pair's two barriers related by its measured gap, and were 0.45 eV off for electrons and 0.53 for holes (root mean square), with the largest misses on wide gaps. Their differences between two substrates under one metal beat predicting none, though for electrons only narrowly without the gaps of over 5 eV, but those between two metals on one substrate didn't: they were 0.44 eV off against 0.38, though 70% of those measured at 0.2 eV or more had the right sign. The works were compared with those of 62 pairs, mostly from liquid drops on ceramics or glass and then raised by 28% (the median by which the solid metals' calculated surface energies exceed their liquids' measured surface tensions), and were 0.76 J/m² too high on average, most of all on nitrides, SiC and diamond, and their differences were worse than predicting none (1.04 against 0.54 J/m²). The dipole is unchecked. Where two metals' barriers were calculated to differ by 0.65 eV or more, the measured difference was typically a third of that, so a ranking of metals is the calculation's, and may not hold in real contacts. The 25 electron barriers that were calculated at 0.6 eV or less, with 1.5 eV or more for holes, were 0.5 eV too low on average. About a fifth of the library was added after this comparison: most of its magnets, ordered alloys and semimetals, every crystal of over 24 atoms, and those with Pr, Nd or a noble gas. Eleven electron barriers with those metals, seven of them Cr's, were then 0.77 eV off, or 0.43 without Cr on BN, which was 2.2 eV too low. Three more were stopped unfinished.", "properties": {"electron barrier": {"bar": "missed, with an error in a change of substrate of 0.63 eV, against a bar of 0.40 and 1.31 for predicting no change", "least_change_taken_as_resolved": "0.65 eV"}, "hole barrier": {"bar": "missed, with an error in a change of substrate of 0.80 eV, against a bar of 0.40 and 1.71 for predicting no change", "least_change_taken_as_resolved": "0.8 eV"}}, "failed": {"a barrier's change between two metals on one substrate": "an error of 0.44 eV, against a bar of 0.40 and 0.38 for predicting no change", "work of separation": "an error in a change of 1.04 J/m², against a bar of 0.45 and 0.54 for predicting no change"}}, "known_limit": "Against measurements of liquid metals on crystals with a gap, this method's works of separation did worse than predicting no change. They are those of ideal, clean faces, and can be many times the measured ones, above all on diamond, SiC and nitrides.", "warnings": ["Under this face, AlGaN₂'s ordered cell has planes with unlike shares of Ga and Al, where a random alloy's are alike. So its bare levels and the values belong to this ordering and ending, and needn't be the alloy's.", "AlGaN₂ is a small ordered cell, which stands for a crystal whose mixed atoms are usually disordered. Its gap and band edges may differ from a random one's by a few tenths of an eV.", "Nothing tests how far the two crystals would react in time, or whether this interface could be grown. Other faces, endings or oxygen contents can give very different values."], "substrate": {"formula": "AlGaN2", "space_group": "Pmc2_1", "lattice_lengths_A": [3.141, 5.435, 5.088], "face": "(010)", "cells_in_the_ending": 1, "outer_planes_before_relaxing": "GaN, AlN at 0.9 Å, AlN at 2.7 Å", "on_the_relaxed_bare_face": "each element's outermost atom lies at a depth of 0.0 Å for N, 0.2 Å for Ga and 0.8 Å for Al", "hse06_gap_eV": 4.39, "r2scan_rvv10_gap_without_spin_orbit_coupling_eV": 3.55, "spin_orbit_coupling_included": true, "bare_ionisation_energy_eV": 6.84, "bare_electron_affinity_eV": 2.45}, "film": {"formula": "Zr2Ni", "space_group": "I4/mcm", "lattice_lengths_A": [6.451, 6.451, 5.235], "face": "(110)", "cells_in_the_ending": 1, "outer_planes_before_relaxing": "Zr₂, Zr at 1.5 Å, Ni₂ at 2.3 Å", "on_the_relaxed_bare_face": "each element's outermost atom lies at a depth of 0.0 Å for Zr and 2.0 Å for Ni", "note": "The lattice lengths are the unstrained crystal's, and the bare levels the strained film's.", "bare_work_function_eV": 3.51}, "fit": "2 cells of Zr₂Ni(110) on 3 of AlGaN₂(010), with [001] along [001], in 47.9 Å² and 132 atoms; the film is strained by +3.3% and −2.8% in the plane and −1.0% along its normal", "values": {"electron_barrier_eV": 1.26, "hole_barrier_eV": 3.13, "work_of_separation_J_per_m2": 3.11, "shortest_distance_across_A": 2.28, "interface_dipole_eV": -0.2}, "standard_errors": {}, "definitions": {"electron_barrier_eV": "The substrate's conduction edge less the Fermi level.", "hole_barrier_eV": "The Fermi level less the substrate's valence edge.", "work_of_separation_J_per_m2": "The energy to part the interface into two relaxed slabs, with the film still strained.", "shortest_distance_across_A": "The shortest distance between an atom of the substrate and one of the film.", "interface_dipole_eV": "How far joining raises the film's levels against the substrate's, from where a common vacuum level puts them."}, "search": ["the learned potential PET-MAD, with D3's dispersion, relaxed 32 placings of 2 pairs of endings, and has a work of separation of 3.26 J/m² for this one", "AlGaN₂ ends, before relaxing and in one cell of its face, in GaN, AlN at 0.9 Å, AlN at 2.7 Å", "Zr₂Ni ends, before relaxing and in one cell of its face, in Zr₂, Zr at 1.5 Å, Ni₂ at 2.3 Å", "AlGaN₂'s indices are on its ordered cell's axes, and its (010) is the (10-10) face of its parent wurtzite"], "other_endings": ["in the same DFT with Zr₂Ni ending in Zr, Ni₂ at 0.8 Å, Zr at 1.6 Å, which ranks 0.40 J/m² behind: electron barrier 1.98 eV, hole barrier 2.41 eV, dipole −0.79 eV and work of separation 2.70 J/m², with a bare work function of 3.64 eV for Zr₂Ni and Zr–N nearest across (its joined cell's furthest atom, of Zr, moved 0.58 Å)"], "bonding": "shortest distance across 2.28 Å (Zr–N, the film's atom first); contacts within 1.17 times their covalent radii and 0.7 Å of both atoms' shortest: Zr–N 16.7 per nm² at 2.28–2.76 Å, Zr–Ga 14.6 per nm² at 2.62–2.93 Å, Zr–Al 4.2 per nm² at 2.82 Å", "structure": {"cell_A": [[0.0, 5.088, 0.0], [-9.424, 0.0, 0.0], [0.0, 0.0, 48.0]], "symbols": "Ga N Al N N Al N Ga Ga N Al N N Al N Ga Ga N Al N N Al N Ga Ga N Al N N Al N Ga Ga N Al N N Al N Ga Ga N Al N N Al N Ga Ga N Al N N Al N Ga Ga N Al N N Al N Ga Ga N Al N N Al N Ga Ga N Al N N Al N Ga Ga N Al N N Al N Ga Ga N Al N N Al N Ga Zr Ni Ni Zr Zr Zr Zr Ni Ni Zr Zr Zr Zr Ni Ni Zr Zr Zr Zr Ni Ni Zr Zr Zr Zr Ni Ni Zr Zr Zr Zr Ni Ni Zr Zr Zr", "substrate_atoms": 96, "positions_from_the_learned_potential_A": [[-6.28, 0.17, 7.37], [-6.28, 1.96, 7.15], [-4.71, 2.53, 7.91], [-4.71, 4.42, 8.02], [-4.71, 1.89, 9.76], [-4.71, 0.01, 9.84], [-6.28, 4.5, 10.66], [-6.28, 2.53, 10.68], [-6.28, 0.0, 12.52], [-6.28, 1.96, 12.55], [-4.71, 2.54, 13.42], [-4.71, 4.43, 13.46], [-4.71, 1.89, 15.19], [-4.71, 0.0, 15.23], [-6.28, 4.51, 16.1], [-6.28, 2.55, 16.13], [-6.28, 0.0, 17.96], [-6.28, 1.96, 17.99], [-4.71, 2.54, 18.86], [-4.71, 4.43, 18.9], [-4.71, 1.89, 20.62], [-4.71, 0.0, 20.66], [-6.28, 4.51, 21.53], [-6.28, 2.55, 21.56], [-6.27, 0.0, 23.38], [-6.3, 1.96, 23.42], [-4.71, 2.56, 24.23], [-4.71, 4.44, 24.37], [-4.71, 1.89, 25.96], [-4.71, 0.02, 26.15], [-6.34, 4.58, 27.04], [-6.24, 2.52, 26.91], [-3.14, 0.17, 7.37], [-3.14, 1.96, 7.15], [-1.57, 2.53, 7.91], [-1.57, 4.42, 8.02], [-1.57, 1.89, 9.76], [-1.57, 0.01, 9.84], [-3.14, 4.5, 10.66], [-3.14, 2.53, 10.68], [-3.14, 0.0, 12.52], [-3.14, 1.96, 12.55], [-1.57, 2.54, 13.42], [-1.57, 4.43, 13.46], [-1.57, 1.89, 15.19], [-1.57, 0.0, 15.23], [-3.14, 4.51, 16.1], [-3.14, 2.55, 16.13], [-3.14, 0.0, 17.96], [-3.14, 1.96, 17.99], [-1.57, 2.54, 18.86], [-1.57, 4.43, 18.9], [-1.57, 1.89, 20.62], [-1.57, 0.0, 20.66], [-3.14, 4.51, 21.53], [-3.14, 2.55, 21.56], [-3.15, 0.0, 23.38], [-3.12, 1.96, 23.42], [-1.56, 2.55, 24.28], [-1.56, 4.43, 24.33], [-1.53, 1.92, 26.08], [-1.55, 0.01, 26.05], [-3.09, 4.58, 27.05], [-3.18, 2.52, 26.91], [-0.0, 0.17, 7.37], [-9.42, 1.96, 7.15], [-7.85, 2.53, 7.91], [-7.85, 4.42, 8.02], [-7.85, 1.89, 9.76], [-7.85, 0.01, 9.84], [-0.0, 4.5, 10.66], [-0.0, 2.53, 10.68], [0.0, 0.0, 12.52], [0.0, 1.96, 12.55], [-7.85, 2.54, 13.42], [-7.85, 4.43, 13.46], [-7.85, 1.89, 15.19], [-7.85, 0.0, 15.23], [0.0, 4.51, 16.1], [0.0, 2.55, 16.13], [0.0, 0.0, 17.96], [0.0, 1.96, 17.99], [-7.85, 2.54, 18.86], [-7.85, 4.43, 18.9], [-7.85, 1.89, 20.62], [-7.85, 0.0, 20.66], [0.0, 4.51, 21.53], [0.0, 2.55, 21.56], [-9.42, 0.01, 23.36], [-9.42, 1.96, 23.43], [-7.86, 2.55, 24.28], [-7.87, 4.43, 24.33], [-7.89, 1.92, 26.08], [-7.88, 0.01, 26.04], [-0.0, 4.72, 27.14], [-9.42, 2.74, 27.09], [-4.71, 3.73, 40.85], [-2.36, 2.45, 40.19], [-2.36, 5.0, 40.19], [-4.72, 1.18, 39.36], [-3.2, 3.72, 37.97], [-6.23, 3.72, 37.97], [-4.71, 1.18, 36.44], [-2.36, 5.0, 35.67], [-2.35, 2.45, 35.67], [-4.71, 3.73, 34.89], [-3.2, 1.19, 33.42], [-6.22, 1.18, 33.42], [-4.72, 3.74, 32.03], [-2.24, 2.44, 31.09], [-2.27, 5.04, 31.13], [-4.71, 1.28, 30.44], [-3.24, 3.84, 29.19], [-6.19, 3.84, 29.19], [-9.42, 1.18, 40.85], [-7.07, 5.0, 40.19], [-7.07, 2.46, 40.19], [-0.01, 3.72, 39.36], [-7.91, 1.18, 37.97], [-1.51, 1.18, 37.97], [-9.42, 3.73, 36.44], [-7.07, 2.45, 35.67], [-7.07, 5.0, 35.67], [-9.42, 1.18, 34.89], [-7.9, 3.72, 33.38], [-1.52, 3.72, 33.38], [-0.0, 1.16, 31.72], [-7.16, 5.04, 31.13], [-7.19, 2.44, 31.09], [-0.0, 3.67, 29.81], [-7.86, 1.1, 28.67], [-1.57, 1.1, 28.67]], "relaxed_positions_A": [[-6.28, 0.17, 7.37], [-6.28, 1.96, 7.15], [-4.71, 2.53, 7.91], [-4.71, 4.42, 8.02], [-4.71, 1.89, 9.76], [-4.71, 0.01, 9.84], [-6.28, 4.5, 10.66], [-6.28, 2.53, 10.68], [-6.28, 0.0, 12.52], [-6.28, 1.96, 12.55], [-4.71, 2.54, 13.42], [-4.71, 4.43, 13.46], [-4.71, 1.89, 15.19], [-4.71, 0.0, 15.23], [-6.28, 4.51, 16.1], [-6.28, 2.55, 16.13], [-6.28, 0.0, 17.96], [-6.28, 1.96, 17.99], [-4.71, 2.54, 18.86], [-4.71, 4.43, 18.9], [-4.71, 1.89, 20.62], [-4.71, 0.0, 20.66], [-6.28, 4.51, 21.53], [-6.28, 2.55, 21.56], [-6.27, 0.0, 23.4], [-6.3, 1.96, 23.41], [-4.71, 2.55, 24.24], [-4.71, 4.43, 24.36], [-4.71, 1.87, 25.95], [-4.71, 0.0, 26.18], [-6.33, 4.56, 27.05], [-6.22, 2.47, 26.97], [-3.14, 0.17, 7.37], [-3.14, 1.96, 7.15], [-1.57, 2.53, 7.91], [-1.57, 4.42, 8.02], [-1.57, 1.89, 9.76], [-1.57, 0.01, 9.84], [-3.14, 4.5, 10.66], [-3.14, 2.53, 10.68], [-3.14, 0.0, 12.52], [-3.14, 1.96, 12.55], [-1.57, 2.54, 13.42], [-1.57, 4.43, 13.46], [-1.57, 1.89, 15.19], [-1.57, 0.0, 15.23], [-3.14, 4.51, 16.1], [-3.14, 2.55, 16.13], [-3.14, 0.0, 17.96], [-3.14, 1.96, 17.99], [-1.57, 2.54, 18.86], [-1.57, 4.43, 18.9], [-1.57, 1.89, 20.62], [-1.57, 0.0, 20.66], [-3.14, 4.51, 21.53], [-3.14, 2.55, 21.56], [-3.15, 0.0, 23.4], [-3.13, 1.96, 23.41], [-1.56, 2.54, 24.31], [-1.56, 4.43, 24.32], [-1.54, 1.9, 26.09], [-1.56, -0.01, 26.06], [-3.09, 4.56, 27.05], [-3.21, 2.47, 26.97], [-0.0, 0.17, 7.37], [-9.42, 1.96, 7.15], [-7.85, 2.53, 7.91], [-7.85, 4.42, 8.02], [-7.85, 1.89, 9.76], [-7.85, 0.01, 9.84], [-0.0, 4.5, 10.66], [-0.0, 2.53, 10.68], [0.0, 0.0, 12.52], [0.0, 1.96, 12.55], [-7.85, 2.54, 13.42], [-7.85, 4.43, 13.46], [-7.85, 1.89, 15.19], [-7.85, 0.0, 15.23], [0.0, 4.51, 16.1], [0.0, 2.55, 16.13], [0.0, 0.0, 17.96], [0.0, 1.96, 17.99], [-7.85, 2.54, 18.86], [-7.85, 4.43, 18.9], [-7.85, 1.89, 20.62], [-7.85, 0.0, 20.66], [0.0, 4.51, 21.53], [0.0, 2.55, 21.56], [-9.42, 0.01, 23.38], [-9.42, 1.96, 23.42], [-7.86, 2.54, 24.31], [-7.87, 4.43, 24.32], [-7.89, 1.9, 26.09], [-7.87, -0.01, 26.06], [-0.0, 4.74, 27.13], [-9.42, 2.76, 27.12], [-4.71, 3.74, 40.82], [-2.36, 2.47, 40.16], [-2.36, 5.02, 40.16], [-4.72, 1.19, 39.33], [-3.2, 3.74, 37.93], [-6.23, 3.74, 37.93], [-4.71, 1.2, 36.41], [-2.36, 5.01, 35.63], [-2.36, 2.47, 35.63], [-4.71, 3.74, 34.86], [-3.19, 1.22, 33.36], [-6.24, 1.22, 33.36], [-4.71, 3.78, 32.02], [-2.23, 2.47, 31.11], [-2.28, 5.06, 31.15], [-4.71, 1.3, 30.39], [-3.22, 3.84, 29.2], [-6.2, 3.84, 29.21], [-9.42, 1.2, 40.82], [-7.07, 5.01, 40.16], [-7.07, 2.47, 40.16], [-0.01, 3.74, 39.33], [-7.91, 1.19, 37.93], [-1.52, 1.19, 37.93], [-9.43, 3.74, 36.41], [-7.07, 2.47, 35.63], [-7.07, 5.01, 35.63], [-9.42, 1.2, 34.86], [-7.89, 3.75, 33.38], [-1.54, 3.75, 33.38], [0.0, 1.18, 31.71], [-7.15, 5.06, 31.15], [-7.19, 2.47, 31.11], [-0.0, 3.67, 29.9], [-7.89, 1.09, 28.66], [-1.54, 1.09, 28.66]], "largest_force_eV_per_A": 0.048}, "run_times": ["structure search with the learned potential PET-MAD and D3 (132 atoms): 234 s on 16 vCPUs (Intel Xeon).", "r²SCAN+rVV10 potentials and edges of a bulk crystal in our DFT code (8 atoms): 5 s on 16 vCPUs (AMD EPYC).", "HSE06 band edges of a bulk crystal in our DFT code (8 atoms): 7 s on 16 vCPUs (AMD EPYC).", "r²SCAN+rVV10 relaxation of a slab in our DFT code, 5 runs (36 to 132 atoms): 46 to 448 s each on 16 vCPUs (AMD EPYC, Intel Xeon).", "r²SCAN+rVV10 single point of a slab in our DFT code, 5 runs (36 to 132 atoms): 54 to 488 s each on 16 vCPUs (Intel Xeon)."]}